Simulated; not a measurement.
{"formula": "La13Gd3O24", "space_group": "C2", "property": "phonon spectrum", "method": {"name": "harmonic phonons by finite displacements in r²SCAN", "program": "The DFT code for the forces and phonopy 4.13 for the interpolation, with our own scripts for the force constants and sums", "known_error": "In our tests of r²SCAN on magnetic insulators, mostly with a U, the highest optical frequency at Γ, without any longitudinal shift, was typically 1% from the measured one and at worst 35% (17 crystals), and the entropy, which lacks the spins' part, up to 22% too low (4)."}, "notes": ["The force constants are from frozen waves at 6 distinct wavevectors, on a superlattice that is at least 19 Å across.", "The LO–TO splitting is from Born charges and ε∞ found by perturbation theory with PBEsol, on the crystal as relaxed in PBEsol, so the longitudinal modes and the highest frequency are less sure than the rest.", "The optical frequencies at Γ are without the shift of the longitudinal modes.", "The sums over the modes are given whether or not the crystal survives to each temperature, and leave out anharmonicity, thermal expansion and the spins' part.", "The forces are those of its calculated ferrimagnetic order at 0 K.", "An instability between the calculated wavevectors could be missed, as could a weak one to a uniform strain.", "The Debye temperature is that of a Debye spectrum with the same mean frequency, and can lie far from the usual one, which rests on the sound waves.", "The dispersion's lines are in the reciprocal axes of the conventional cell, and run from Γ up to the wave that doubles the primitive cell. A point with * is interpolated, which is least sure for the lowest branches, and can make a real mode imaginary. At ζ = 0 the longitudinal modes have their shift for that direction. Only the lowest and the highest modes are listed, and … stands for the rest.", "Wavevectors q are in the reciprocal axes of the conventional cell.", "The remaining notes are on the crystal's structure and ground state.", "The gap in r²SCAN is typically 20 to 30% too narrow, by our tests.", "r²SCAN can choose the wrong magnetic order, or give one to a crystal that really has none."], "caution": "The crystal's structure or ground state is in some doubt; see the notes after the results.", "values": {"has_imaginary_modes": false, "highest_frequency_cm-1": 544, "optical_frequencies_at_gamma_cm-1": [74, 78, 80, 80, 88, 89, 89, 91, 93, 94, 94, 95, 109, 110, 111, 113, 119, 119, 120, 125, 127, 127, 130, 132, 134, 139, 141, 141, 141, 144, 163, 167, 167, 172, 173, 175, 176, 176, 177, 178, 180, 181, 216, 216, 218, 224, 227, 231, 243, 244, 245, 249, 250, 251, 252, 254, 256, 256, 259, 262, 264, 264, 266, 277, 278, 279, 280, 281, 281, 284, 285, 289, 292, 295, 298, 302, 306, 307, 310, 310, 311, 315, 316, 317, 327, 329, 330, 332, 338, 349, 351, 353, 355, 360, 361, 363, 370, 373, 376, 381, 383, 386, 453, 476, 480, 482, 500, 500, 501, 504, 509, 513, 521, 522, 522, 525, 529], "highest_longitudinal_frequency_at_gamma_cm-1": 538, "frequencies_at_zone_boundary_cm-1": {"q = (1, 0, 1/2)": [47, 49, 60, 61, 71, 73, 83, 84, 85, 87, 92, 92, 96, 96, 99, 100, 112, 112, 113, 114, 116, 116, 118, 119, 123, 124, 126, 128, 134, 136, 142, 142, 148, 154, 162, 167, 168, 171, 180, 181, 184, 186, 194, 196, 197, 199, 206, 206, 222, 224, 230, 236, 236, 243, 244, 245, 248, 250, 250, 255, 259, 259, 264, 266, 269, 272, 277, 278, 279, 281, 285, 287, 290, 290, 297, 299, 299, 302, 307, 309, 311, 311, 317, 318, 318, 321, 324, 324, 328, 330, 337, 340, 353, 353, 356, 357, 364, 367, 368, 372, 376, 381, 384, 384, 470, 471, 481, 482, 486, 492, 501, 504, 509, 509, 516, 520, 528, 529, 538, 539], "q = (0, 0, 1/2)": [47, 48, 61, 62, 72, 76, 83, 85, 85, 89, 92, 93, 95, 96, 99, 100, 110, 111, 113, 114, 114, 115, 118, 119, 122, 123, 127, 128, 134, 134, 141, 142, 152, 155, 163, 165, 168, 169, 175, 185, 185, 187, 195, 199, 199, 200, 203, 204, 220, 229, 234, 234, 238, 238, 242, 245, 245, 250, 253, 257, 258, 261, 264, 264, 271, 271, 275, 278, 281, 281, 286, 287, 290, 291, 297, 298, 301, 301, 306, 308, 308, 312, 314, 314, 320, 321, 324, 325, 327, 329, 339, 339, 352, 356, 356, 360, 362, 367, 373, 373, 376, 378, 382, 385, 468, 472, 478, 483, 487, 494, 501, 504, 508, 508, 519, 520, 528, 529, 538, 540], "q = (1/2, 1/2, 1/2)": [47, 48, 61, 62, 71, 73, 85, 85, 86, 86, 92, 92, 97, 98, 101, 101, 110, 110, 112, 112, 114, 116, 119, 119, 123, 123, 128, 128, 134, 136, 140, 143, 150, 154, 162, 166, 167, 170, 181, 184, 184, 189, 194, 194, 198, 199, 203, 207, 226, 228, 228, 233, 238, 240, 242, 246, 248, 250, 254, 256, 259, 259, 261, 266, 267, 270, 273, 277, 278, 283, 284, 286, 290, 292, 298, 301, 302, 303, 305, 307, 309, 313, 314, 317, 319, 322, 324, 326, 329, 330, 336, 337, 350, 353, 356, 361, 365, 367, 370, 374, 376, 379, 382, 385, 470, 470, 481, 483, 490, 492, 499, 499, 509, 510, 517, 521, 527, 529, 540, 540], "q = (1/2, 1/2, 0)": [48, 48, 61, 62, 71, 73, 84, 85, 86, 87, 91, 93, 98, 98, 98, 100, 110, 112, 112, 113, 114, 116, 118, 120, 123, 124, 125, 127, 136, 138, 141, 141, 152, 154, 161, 163, 167, 170, 178, 182, 188, 190, 195, 197, 198, 200, 202, 204, 220, 225, 234, 235, 237, 240, 242, 244, 248, 248, 252, 257, 259, 261, 263, 265, 269, 271, 275, 279, 280, 283, 286, 288, 290, 292, 297, 298, 302, 303, 305, 309, 312, 312, 314, 316, 318, 319, 322, 326, 329, 330, 335, 338, 352, 353, 356, 360, 362, 366, 371, 375, 376, 379, 381, 386, 469, 472, 480, 482, 489, 491, 501, 504, 505, 510, 517, 521, 527, 530, 538, 539], "q = (1, 0, 0)": [67, 68, 70, 70, 71, 76, 76, 78, 79, 84, 87, 88, 88, 88, 89, 100, 100, 101, 101, 102, 121, 122, 122, 129, 130, 131, 133, 140, 140, 141, 144, 146, 148, 154, 166, 167, 169, 172, 172, 174, 175, 186, 188, 191, 195, 203, 204, 208, 212, 219, 225, 229, 230, 232, 237, 238, 247, 247, 253, 255, 259, 259, 262, 264, 269, 270, 273, 275, 277, 280, 290, 291, 291, 293, 297, 299, 302, 303, 306, 311, 314, 314, 315, 318, 321, 321, 324, 329, 330, 338, 344, 345, 348, 352, 356, 360, 362, 364, 370, 375, 376, 378, 381, 388, 468, 474, 474, 487, 490, 495, 496, 501, 505, 505, 520, 521, 527, 538, 542, 544]}, "dispersion_cm-1": {"(ζ, 0, 0)": {"ζ = 0": [0, 0, 0, 74, 78, 80, 80, 88, 89, 89, 91, 93, 94, 94, 95, 109, 110, "…", 522, 522, 525, 529, 533], "ζ = 1/2*": [41, 42, 71, 74, 75, 78, 79, 80, 85, 88, 89, 89, 92, 95, 97, "…", 521, 527, 534, 537, 538], "ζ = 1": [67, 68, 70, 70, 71, 76, 76, 79, 79, 84, 87, 88, 88, 88, 89, "…", 521, 527, 538, 542, 544]}, "(0, ζ, 0)": {"ζ = 0": [0, 0, 0, 74, 78, 80, 80, 88, 89, 89, 91, 93, 94, 94, 95, 109, 110, 111, "…", 522, 522, 525, 529, 538], "ζ = 1/2*": [41, 43, 70, 74, 75, 78, 79, 80, 87, 87, 88, 89, 91, 94, 99, "…", 521, 526, 535, 535, 542], "ζ = 1": [67, 68, 70, 70, 71, 76, 76, 79, 79, 84, 87, 88, 88, 88, 89, "…", 521, 527, 538, 542, 544]}, "(0, 0, ζ)": {"ζ = 0": [0, 0, 0, 74, 78, 80, 80, 88, 89, 89, 91, 93, 94, 94, 95, 109, 110, "…", 522, 522, 525, 529, 534], "ζ = 1/4*": [26, 31, 54, 67, 75, 78, 79, 86, 87, 90, 93, 95, 96, 99, 100, "…", 522, 525, 529, 533, 537], "ζ = 1/2": [47, 48, 61, 62, 72, 75, 83, 85, 85, 89, 92, 93, 95, 96, 99, "…", 520, 528, 529, 538, 540]}}, "density_of_states": {"bin_width_cm-1": 40, "percent_of_modes": [0, 5, 13, 10, 9, 7, 12, 14, 9, 7, 0, 2, 7, 4]}, "mean_frequency_cm-1": 259, "mean_frequency_by_element_cm-1": {"La": 141, "Gd": 136, "O": 338}, "debye_temperature_of_the_mean_frequency_K": 497, "widest_gap_cm-1": 65, "branch_groups": [{"branches": 104, "range_cm-1": [0, 388], "kinetic_energy_percent": {"O": 54, "La": 37}}, {"branches": 16, "range_cm-1": [453, 544], "kinetic_energy_percent": {"O": 97}}], "zero_point_energy_meV_per_atom": 48.1, "vibrational_free_energy_meV_per_atom": {"50 K": 48, "100 K": 46, "200 K": 33, "298 K": 11, "600 K": -95, "1000 K": -294}, "vibrational_entropy_J_per_K_mol_atoms": {"50 K": 2.0, "100 K": 6.9, "200 K": 17.1, "298 K": 25.2, "600 K": 41.2, "1000 K": 53.6}, "isochoric_heat_capacity_J_per_K_mol_atoms": {"50 K": 4.2, "100 K": 10.7, "200 K": 18.4, "298 K": 21.5, "600 K": 24.0, "1000 K": 24.6}, "isochoric_specific_heat_at_298_K_J_per_g_K": 0.323, "mean_on_site_force_constant_N_per_m": {"La": 202, "Gd": 211, "O": 118}, "rms_displacement_along_one_axis_at_298_K_Å": {"La": 0.072, "Gd": 0.068, "O": 0.088}, "rms_displacement_along_one_axis_at_0_K_Å": {"La": 0.032, "Gd": 0.031, "O": 0.06}, "rms_displacement_by_axis_at_298_K_Å": {"La": {"a": 0.072, "b": 0.072, "c": 0.071}, "Gd": {"a": 0.068, "b": 0.067, "c": 0.069}, "O": {"a": 0.088, "b": 0.088, "c": 0.088}}}, "structure": {"cell": {"a": 15.914, "b": 11.255, "c": 11.277, "beta": 134.92}, "sites": [["La", "2a", 0, 0, 0], ["La", "2a", 0, 0.4972, 0], ["La", "2b", 0, 0.0515, 0.5], ["La", "4c", 0.0045, 0.7734, 0.7559], ["La", "4c", 0.0058, 0.2796, 0.7512], ["La", "4c", 0.2204, 0.5272, 0.4723], ["La", "4c", 0.2484, 0.2778, 0.7216], ["La", "4c", 0.2492, 0.7745, 0.779], ["Gd", "2b", 0, 0.5575, 0.5], ["Gd", "4c", 0.2199, 0.0256, 0.9707], ["O", "4c", 0.0974, 0.4093, 0.4926], ["O", "4c", 0.1025, 0.6477, 0.2123], ["O", "4c", 0.1031, 0.1473, 0.9883], ["O", "4c", 0.1031, 0.9046, 0.7172], ["O", "4c", 0.1271, 0.1387, 0.4789], ["O", "4c", 0.1279, 0.9152, 0.276], ["O", "4c", 0.1305, 0.6265, 0.7777], ["O", "4c", 0.1327, 0.6741, 0.5146], ["O", "4c", 0.1338, 0.4204, 0.983], ["O", "4c", 0.1382, 0.3761, 0.2618], ["O", "4c", 0.1443, 0.8831, 0.02], ["O", "4c", 0.1459, 0.1674, 0.7699]], "relaxed_in": "r²SCAN", "starting_structure": "a guess, made by putting other elements into another crystal's structure, and relaxing or resizing it with learned potentials"}, "ground_state": {"method": "r²SCAN", "program": "dft", "energy_above_hull_meV_per_atom": 10, "magnetic_order": "ferrimagnetic", "kind_of_order_is_decided_in_this_method": false}, "notes_on_the_results": {"notes": ["The zone's boundary is listed only where a wave doubles the cell. The softest mode there has 57% of its kinetic energy on La, 31% on Gd and 11% on O.", "The remaining notes are on the crystal's structure and ground state.", "The magnetic order is undecided, since the lowest states are too close to rank with confidence."]}, "run_times": {"this_property": ["r²SCAN single point, 548 runs (spin-polarised): from 29 s (40 atoms, 16 k-points) to 2.9 min (80 atoms, 8 k-points) on 16 vCPUs, summing to 14 h.", "PBEsol single point, 2 runs (40 atoms, spin-polarised): 19 s (16 k-points) and 56 s (4×4×4 k-mesh) on 16 vCPUs (AMD EPYC).", "PBEsol relaxation (40 atoms, 16 k-points, spin-polarised, 5 steps): 24 s on 16 vCPUs (AMD EPYC).", "PBEsol single point with band energies, 2 runs (40 atoms, 4×4×4 k-mesh, spin-polarised): 72 s (bands at 10 k-points) and 2.2 min (bands at 54 k-points) on 16 vCPUs (AMD EPYC).", "PBEsol DFPT permittivity and Born charges with their ground state (40 atoms, 16 k-points, further k-points of its own for the field's response, spin-polarised): 2.1 min on 16 vCPUs (AMD EPYC).", "phonopy, phonon spectrum and thermal properties from given force constants (40 atoms): 11 s on 4 vCPUs (AMD EPYC).", "phonopy, phonon density of states from given force constants (40 atoms): 5 s on 4 vCPUs (AMD EPYC).", "phonopy, phonon dispersion from given force constants (40 atoms): 3 s on 4 vCPUs (AMD EPYC).", "Together these used 222 vCPU-hours."]}}